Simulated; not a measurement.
{"series": "Adsorption of the hydrides of Si, P, S and Cl on bare monoclinic ZrO₂(001)", "what_changes": "the element", "about": "These values are gathered from the members' own records, and the series may have further members that aren't given here. A pair of members is compared in the methods that have both. The methods disagree on it if two put it in opposite orders, each by more than any stated margin, and it's otherwise too close to tell if one is within that margin. Signs are counted likewise. A percentage is null where the mean size is within the margin. Agreement between methods doesn't show that they're right.", "quantities": [{"quantity": "adsorption energy, in eV", "methods_and_checks": ["Plane-wave PAW DFT, with one adsorbate in a periodic slab's cell. A learned potential proposed the poses, r²SCAN+rVV10 relaxed the best, and the other functionals took its lowest structure, which they relaxed again on metals and left as it was elsewhere, so another form may be lower in them. Each value is for the lowest structure found in which the adsorbate stays whole, counted from the clean slab and the free adsorbate, and is negative for binding. A member that reacted in every start, or in effect in its lowest structure, is missing. Reactions weren't searched for and no barrier was calculated, so a member with no remark on a lower product may be only metastable too. Members can also differ in their cell, as each one's coverage shows, and unlike surfaces in their slab's thickness and in how fully they're ended."], "members": [{"member": "SiH4", "note": "0.9 per nm²; Si bonded to the surface's O at 1.67 Å, with 1 Zr–O bond of the slab opened; counted from a metastable form of the clean slab; the search also met a lower product of a reaction, at -1.82 eV in r²SCAN+rVV10; its class is unchecked against measurements", "r²SCAN+rVV10": -1.55, "rev-vdW-DF2": -1.2, "RPBE-D3": -0.93, "HSE06-D3": -1.76, "ωB97M-V": -1.52}, {"member": "PH3", "note": "0.9 per nm²; P bonded to the surface's Zr at 2.91 Å; counted from a metastable form of the clean slab; its class is unchecked against measurements", "r²SCAN+rVV10": -0.88, "rev-vdW-DF2": -0.76, "RPBE-D3": -0.65, "HSE06-D3": -0.96, "ωB97M-V": -0.86}, {"member": "H2S", "note": "0.9 per nm²; S bonded to the surface's Zr at 2.80 Å, hydrogen-bonded; counted from a metastable form of the clean slab; the search also met a lower product of a reaction, at -2.45 eV in r²SCAN+rVV10; its class is unchecked against measurements", "r²SCAN+rVV10": -0.99, "rev-vdW-DF2": -0.86, "RPBE-D3": -0.73, "HSE06-D3": -1.04, "ωB97M-V": -0.94}], "agreement": {"margin": 0.05, "all methods": {"on_each_member's_sign": {"agree": 3, "disagree": 0}, "on_each_pair's_order": {"agree": 3, "disagree": 0}}, "rev-vdW-DF2 against r²SCAN+rVV10": {"on_each_member's_sign": {"agree": 3, "disagree": 0}, "on_each_pair's_order": {"agree": 3, "disagree": 0}, "mean_difference": 0.2, "mean_absolute_difference_as_percent_of_the_mean_size": 17.5, "mean_absolute_difference_in_changes_between_members_as_percent_of_their_mean_size": 34.3}, "RPBE-D3 against r²SCAN+rVV10": {"on_each_member's_sign": {"agree": 3, "disagree": 0}, "on_each_pair's_order": {"agree": 3, "disagree": 0}, "mean_difference": 0.37, "mean_absolute_difference_as_percent_of_the_mean_size": 32.5, "mean_absolute_difference_in_changes_between_members_as_percent_of_their_mean_size": 58.2}, "HSE06-D3 against r²SCAN+rVV10": {"on_each_member's_sign": {"agree": 3, "disagree": 0}, "on_each_pair's_order": {"agree": 3, "disagree": 0}, "mean_difference": -0.113, "mean_absolute_difference_as_percent_of_the_mean_size": 9.9, "mean_absolute_difference_in_changes_between_members_as_percent_of_their_mean_size": 23.9}, "ωB97M-V against r²SCAN+rVV10": {"on_each_member's_sign": {"agree": 3, "disagree": 0}, "on_each_pair's_order": {"agree": 3, "disagree": 0}, "mean_difference": 0.0333, "mean_absolute_difference_as_percent_of_the_mean_size": 2.9, "mean_absolute_difference_in_changes_between_members_as_percent_of_their_mean_size": 4.5}}}]}